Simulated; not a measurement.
{"film": "amorphous In–Ga–Zn oxide (In:Ga:Zn = 3:1:1)", "defect": "an oxygen vacancy", "series": "Oxygen vacancies in amorphous In–Ga–Zn oxide (In:Ga:Zn = 3:1:1), from site to site", "method": "Plane-wave PAW DFT in our DFT code, at the one k-point (¼, ¼, ¼) and at the film's own fixed lattice. r²SCAN found the structures, with the middle of a smooth cutoff at 330 eV in the searches and then at 540 eV. HSE06, DD-PBE0 and HISS are single points at those structures, at 510 eV. DD-PBE0 has 1/ε∞ = 0.26 of exact exchange, by the film's calculated ε∞, and HISS is a double range-separated hybrid. An even number of electrons was relaxed without spin, and then tested for a lower magnetic state in r²SCAN, but in the hybrids only at saddles with a narrow gap. \"HSE06, relaxed\" is no single point, but has each structure converged again in HSE06. At each charge DFT relaxed starting structures about the site, and for a full shell that stayed there a learned potential proposed more. The lowest form at the site was taken, which needn't be the lowest in the cell. Where hops were searched, it then settled, step by step, into any lower minimum that it reaches with its electrons kept, either over less than 0.2 eV or, if that minimum is no hop away, by a way no higher than its lowest hop. Values are for the settled form unless they say otherwise. A vacancy lies at that O site of the perfect film which is left over when all O are matched to those by the least movement, so it can move while trapped electrons stay on some of the same metals. An ionised one often settles at another site, and its main level then includes that move. Annealing, which wasn't done, would let an ionised one find lower sites and the glass close up further about it, and so raise its levels. A hop moves an O or H by over 1.5 Å to another site, or changes what an H is bonded to. It keeps any trapped electrons at every minimum and saddle on its way, and in r²SCAN has a barrier back of at least 0.15 eV. Its barrier is r²SCAN's highest saddle over the start, with no zero-point energy or correction for images. Where it has several, those within 0.1 eV of that one were tested too, and some lower ones, as where its prefactor is large. Its rate adds the waiting time over any of them that lengthens the wait by a quarter or more in some method. An untested one may still be the slowest. A rate is along that one way, and counts no time in any minimum but the start. A hop's end may fall further. A single hop may be undone, so these aren't the activation energies of diffusion. Climbing-image nudged elastic bands (NEBs) ran towards the likeliest neighbouring minima. A saddle was sought at each hump, and any that converged was relaxed down both sides, until saddles, or NEBs with no hump, joined the two ends, or a few rounds had run. The lowest hops found are given, with each sort of end in turn. Rates are from harmonic transition-state theory with quantum modes and no thermal expansion, times Skodje and Truhlar's tunnelling factor for a parabolic barrier. A prefactor is one saddle's rate divided by exp(−barrier/kT), so it includes the zero-point energy, which the barrier leaves out. Every method's rate has r²SCAN's prefactor, in which any other mode within 15 cm⁻¹ of zero counts as 15. The modes are the whole cell's, at the lower cutoff. Structures and charges are r²SCAN's. In, Ga and Zn count as bonded to O within 2.65, 2.35 and 2.5 Å, and to H within 2.45, 2.2 and 2.25. A bond to O is broken or made if it passes that by 0.15 Å on both sides. Coordinates are in Å from the O, the vacant site, the H or the middle of two H.", "film's_making": "The film is modelled by 8 cubic, periodic and stoichiometric cells of 168 atoms, with no surface and no hydrogen of their own. A learned potential cooled each from a melt, at 10 K/ps from 1,900 to 700 K, at no pressure. r²SCAN relaxed the cells to zero pressure, though a cube keeps a shear stress of about 1 GPa, and aged them: it put a vacancy (neutral, and +2) or a proton at each O, or a hydride beside each metal atom, relaxed, undid that and relaxed again, and kept any form that was over 0.04 eV lower with no O–O or metal–metal bond. A wider search can still find lower ones. A sputtered or ALD film isn't made so, and its structure may differ.", "known_errors": "At 34 sites r²SCAN's search was repeated with twice the effort and another seed. Of their 50 lowest barriers, 37 stayed within 0.05 eV. The rest moved by a median of 24%, and three several-fold, mostly as the defect began in another form. At the full cutoff and with opposite finite differences, 12 hops' r²SCAN prefactors moved by 0.08 of a decade (root mean square; 20%), but the harmonic approximation itself wasn't tested. Converged again in cells eight times as large, in r²SCAN at the lower cutoff, 61 barriers moved by 0.10 eV (root mean square; 12% of their mean), and most where the defect rearranges the film widely. Nine more had saddles whose filled level lay over r²SCAN's conduction edge or within 0.3 eV of it, and at least four of those ionised. Even with their electrons kept at the defect, the nine fell by 25% on average (17% in HSE06 at those structures), and two by over 75%. At the same structures, 31 r²SCAN barriers differed in VASP by 0.05 eV (root mean square; 6%). Against the RPA at the same structures, 36 barriers of defects with H were on average 12% lower in r²SCAN, and 7 to 8% in HSE06 and DD-PBE0, while HISS's scattered by 12%. For 24 of bare vacancies, the root mean square difference was 5% in HSE06 and DD-PBE0, 10% in r²SCAN and 14% in HISS. ", "lab_check": "We found no measured barrier or rate that is known to be this defect's, so these values are unchecked. Models of films' anneals and transistors' drift that were built on like calculations have missed their tests against measurements.", "cell": {"atoms": "In42 Ga14 Zn14 O98", "side_Å": 12.91, "film's_density_g/cm³": 6.27}, "site": "cell 2, site 72 (In2Zn), an O that was chosen at random, apart from its cell's others", "charges": [{"charge": "+2", "start": {"vacant_O_site_in_the_perfect_film,_which_isn't_the_chosen_one": {"its_metals_(and_how_many_O_each_has)": "In at 2.08 Å (5 O), In at 2.20 Å (6 O), In at 2.28 Å (6 O)", "Bader_charge_e": -1.27, "electron's_potential_energy_over_the_mean_at_O_eV": 0.53}}, "search": "22 relaxations at neighbouring places, 45 NEBs and 40 saddles", "hops": [{"hop": "the vacancy moves", "saddles_on_the_way": 2, "film's_change": {"furthest_move": "O by 2.09 Å", "move_over_0.5_Å": "4 O, 1 Ga and 2 In", "bonds_broken": "1 In–O, 1 Ga–O and 1 Zn–O", "bonds_made": "4 In–O, 1 Ga–O and 1 Zn–O"}, "saddle": {"its_unstable_mode_moves_most": "O", "moving_O's_metals": "In at 2.01 Å (5 O), In at 2.02 Å (4 O)", "atoms_within_3.5_Å_of_the_moving_O_xyz": "O 0.00 0.00 0.00; In 0.48 -0.71 1.82; In -1.42 -0.74 -1.23; Ga 1.74 -0.38 -1.99; O -0.04 -0.24 -2.66; O 1.74 1.18 1.79; In 1.56 2.31 0.05; O -0.31 3.06 -0.41; O 2.54 1.18 -1.45; O 2.30 -2.01 -1.29; O -2.49 -2.20 -0.17; O -0.87 -2.31 2.42", "imaginary_wavenumber_cm⁻¹": 75}, "end": {"metals_about_the_emptied_site": "In2Ga"}, "end_over_the_start_eV": {"r²SCAN": 0.1, "HSE06": 0.12, "DD-PBE0": 0.13, "HISS": 0.26, "HSE06, relaxed": 0.11}, "barrier_eV": {"r²SCAN": 0.32, "HSE06": 0.33, "DD-PBE0": 0.34, "HISS": 0.44, "HSE06, relaxed": 0.34}, "barrier's_range_across_methods": {"eV": 0.12, "percent_of_their_mean": 34}, "zero-point_change_eV": -0.05, "other_saddles_that_slow_it": [{"over_r²SCAN's_highest_eV": {"r²SCAN": -0.16, "HSE06": -0.07, "DD-PBE0": -0.07, "HISS": -0.06}, "imaginary_wavenumber_cm⁻¹": 75, "zero-point_change_eV": -0.06, "prefactor_THz": {"100 °C": 200.0, "250 °C": 160.0, "400 °C": 150.0}}], "rates": {"100 °C": {"prefactor_THz": 340.0, "log10_of_the_rate_per_second": {"r²SCAN": 10.2, "HSE06": 10.0, "DD-PBE0": 9.9, "HISS": 8.5, "HSE06, relaxed": 9.9}, "range_in_decades": 1.7}, "250 °C": {"prefactor_THz": 300.0, "log10_of_the_rate_per_second": {"r²SCAN": 11.3, "HSE06": 11.1, "DD-PBE0": 11.1, "HISS": 10.1, "HSE06, relaxed": 11.1}, "range_in_decades": 1.3}, "400 °C": {"prefactor_THz": 280.0, "log10_of_the_rate_per_second": {"r²SCAN": 12.0, "HSE06": 11.8, "DD-PBE0": 11.7, "HISS": 10.9, "HSE06, relaxed": 11.7}, "range_in_decades": 1.1}}, "notes": ["Its rates count the other saddle given too, while the barrier and the prefactor beside them are those of r²SCAN's highest alone. A height over it is from single points at both saddles, as the search left them, with spin tested only at a narrow gap. Relaxed HSE06 takes HSE06's."]}, {"hop": "the vacancy moves", "saddles_on_the_way": 4, "at_the_highest": "a rearrangement on the way", "film's_change": {"furthest_move": "O by 2.37 Å", "move_over_0.5_Å": "5 O, 2 In and 1 Zn", "bonds_broken": "4 In–O, 1 Ga–O and 3 Zn–O", "bonds_made": "4 In–O, 1 Ga–O and 1 Zn–O"}, "saddle": {"its_unstable_mode_moves_most": "O", "moving_O's_metals": "Zn at 1.90 Å (5 O), In at 2.13 Å (5 O)", "atoms_within_3.5_Å_of_the_moving_O_xyz": "O 0.00 0.00 0.00; Zn 1.27 0.38 -1.37; In -0.68 -1.80 0.90; Ga -2.29 -0.24 -1.13; Ga 0.71 2.31 1.22; O -2.66 0.31 0.64; O 1.50 2.38 -0.46; O -1.74 -2.07 -0.96; In 2.28 -0.92 1.55; O 0.06 -1.12 2.79; O 1.35 -2.61 0.68; O 2.00 1.11 2.01; O 1.05 -1.27 -2.67; Zn -2.10 2.01 1.20; O -1.80 0.54 -2.69; O -0.63 1.99 2.60; O -0.84 3.23 0.30; In -0.13 3.04 -1.67; O 0.68 1.57 -3.03", "imaginary_wavenumber_cm⁻¹": 132}, "end": {"metals_about_the_emptied_site": "InGaZn"}, "end_over_the_start_eV": {"r²SCAN": 0.47, "HSE06": 0.37, "DD-PBE0": 0.37, "HISS": 0.29}, "barrier_eV": {"r²SCAN": 0.65, "HSE06": 0.59, "DD-PBE0": 0.6, "HISS": 0.56, "HSE06, relaxed": 0.61}, "barrier's_range_across_methods": {"eV": 0.09, "percent_of_their_mean": 16}, "zero-point_change_eV": 0.01, "other_saddles_that_slow_it": [{"over_r²SCAN's_highest_eV": {"r²SCAN": -0.02, "HSE06": 0.03, "DD-PBE0": 0.04, "HISS": 0.12}, "imaginary_wavenumber_cm⁻¹": 102, "zero-point_change_eV": -0.02, "prefactor_THz": {"100 °C": 32.0, "250 °C": 32.0, "400 °C": 32.0}}, {"over_r²SCAN's_highest_eV": {"r²SCAN": -0.19, "HSE06": -0.13, "DD-PBE0": -0.13, "HISS": -0.06}, "imaginary_wavenumber_cm⁻¹": 111, "zero-point_change_eV": -0.02, "prefactor_THz": {"100 °C": 13.0, "250 °C": 13.0, "400 °C": 12.0}}], "rates": {"100 °C": {"prefactor_THz": 12.0, "log10_of_the_rate_per_second": {"r²SCAN": 4.2, "HSE06": 4.7, "DD-PBE0": 4.7, "HISS": 4.4, "HSE06, relaxed": 4.6}, "range_in_decades": 0.5}, "250 °C": {"prefactor_THz": 13.0, "log10_of_the_rate_per_second": {"r²SCAN": 6.7, "HSE06": 7.1, "DD-PBE0": 7.1, "HISS": 6.9, "HSE06, relaxed": 7.0}, "range_in_decades": 0.4}, "400 °C": {"prefactor_THz": 14.0, "log10_of_the_rate_per_second": {"r²SCAN": 8.1, "HSE06": 8.4, "DD-PBE0": 8.4, "HISS": 8.3, "HSE06, relaxed": 8.3}, "range_in_decades": 0.3}}, "notes": ["At the end, relaxing in HSE06 led to another structure, with a move of 0.8 Å, so that has no value.", "Its rates count the other saddles given too, while the barrier and the prefactor beside them are those of r²SCAN's highest alone. A height over it is from single points at both saddles, as the search left them, with spin tested only at a narrow gap. Relaxed HSE06 takes HSE06's."]}, {"hop": "the vacancy moves", "saddles_on_the_way": 2, "film's_change": {"furthest_move": "O by 3.24 Å", "move_over_0.5_Å": "4 O and 1 In", "bonds_broken": "5 In–O, 1 Ga–O and 2 Zn–O", "bonds_made": "5 In–O, 1 Ga–O and 2 Zn–O"}, "saddle": {"its_unstable_mode_moves_most": "O", "moving_O's_metals": "Zn at 1.88 Å (4 O), In at 2.08 Å (4 O), In at 2.58 Å (6 O)", "atoms_within_3.5_Å_of_the_moving_O_xyz": "O 0.00 0.00 0.00; Zn -0.03 1.85 -0.34; In -1.45 -1.26 -0.80; In 0.91 0.21 2.41; O 2.61 0.40 1.11; In 1.47 -0.85 -2.31; O 0.55 -1.86 2.31; O -3.01 -0.42 0.29; O -0.50 -3.03 -0.53; O 0.41 0.75 -3.00; O 1.86 2.36 -0.99; In 1.28 -2.83 0.65; Ga 3.09 1.14 -0.55; O 2.25 -2.31 -1.11; Zn -1.47 1.27 -2.81", "imaginary_wavenumber_cm⁻¹": 98}, "end": {"metals_about_the_emptied_site": "In4"}, "end_over_the_start_eV": {"r²SCAN": -0.33, "HSE06": -0.36, "DD-PBE0": -0.35, "HISS": -0.34, "HSE06, relaxed": -0.36}, "barrier_eV": {"r²SCAN": 0.69, "HSE06": 0.68, "DD-PBE0": 0.69, "HISS": 0.69, "HSE06, relaxed": 0.68}, "barrier's_range_across_methods": {"eV": 0.02, "percent_of_their_mean": 3}, "zero-point_change_eV": -0.02, "rates": {"100 °C": {"prefactor_THz": 15.0, "log10_of_the_rate_per_second": {"r²SCAN": 3.9, "HSE06": 4.0, "DD-PBE0": 3.8, "HISS": 3.8, "HSE06, relaxed": 4.0}, "range_in_decades": 0.3}, "250 °C": {"prefactor_THz": 15.0, "log10_of_the_rate_per_second": {"r²SCAN": 6.5, "HSE06": 6.6, "DD-PBE0": 6.5, "HISS": 6.5, "HSE06, relaxed": 6.7}, "range_in_decades": 0.2}, "400 °C": {"prefactor_THz": 15.0, "log10_of_the_rate_per_second": {"r²SCAN": 8.0, "HSE06": 8.1, "DD-PBE0": 8.0, "HISS": 8.0, "HSE06, relaxed": 8.1}, "range_in_decades": 0.1}}}]}, {"charge": "0", "start": {"vacant_O_site_in_the_perfect_film": {"its_metals_(and_how_many_O_each_has)": "Zn at 1.97 Å (5 O), In at 2.14 Å (6 O), In at 2.26 Å (6 O)", "Bader_charge_e": -1.27, "electron's_potential_energy_over_the_mean_at_O_eV": 0.3}, "trapped_electrons": {"of_the_highest_filled_level": "In with 4 O has 18% (and gains 0.56 e), Zn with 4 O has 9% (and gains 0.19 e)", "closest_of_those_metals": "In–Zn at 3.03 Å, against 3.32 in the perfect film"}}, "search": "14 relaxations at neighbouring places, 13 NEBs and 15 saddles", "ionising": "It can give electrons to the conduction band. In r²SCAN the lowest such way found has its top 0.00 eV over the start. That is only an upper bound, and has no rate, since the band lies well over its true edge at this k-point.", "hops": "None with a converged saddle and its electrons trapped all the way was found within about 3.5 eV, which doesn't show that there is none."}], "note_on_the_runs": "A run of rough relaxations has up to four, with the time of all and the steps of the longest.", "run_times": ["rough r²SCAN relaxations of a search, in our DFT code, 8 runs (167 atoms): 76 to 603 s each on 8 vCPUs (AMD EPYC).", "rough r²SCAN bands, with their saddles and descents, in our DFT code, 45 runs (167 atoms): 127 to 1,631 s each on 8 vCPUs (AMD EPYC, Intel Xeon).", "r²SCAN saddle search and single point, in our DFT code, 3 runs (167 atoms): 307 to 348 s each on 8 vCPUs (AMD EPYC).", "single points in HSE06, DD-PBE0, HISS, with the search for lower states, in our DFT code, 6 runs (167 atoms): 38 to 55 s each on one H200.", "HSE06 saddle search and single point, in our DFT code, 3 runs (167 atoms): 30 to 33 s each on one H200.", "r²SCAN relaxation and single point, in our DFT code, 4 runs (167 atoms): 263 to 598 s each on 8 vCPUs (AMD EPYC, Intel Xeon).", "HSE06 relaxation and single point, in our DFT code, 3 runs (167 atoms): 20 to 38 s each on one H200.", "the whole cell's rough r²SCAN force constants, by finite differences, in our DFT code, 4 runs (167 atoms): 170 to 231 s each on one H200.", "rough r²SCAN relaxations of a search, in our DFT code, 4 runs (167 atoms): 290 to 550 s each on 4 vCPUs (AMD EPYC).", "rough r²SCAN bands, with their saddles and descents, in our DFT code, 13 runs (167 atoms): 224 to 3,119 s each on 4 vCPUs (AMD EPYC, Intel Xeon).", "the whole cell's rough r²SCAN force constants, by finite differences, in our DFT code, 3 runs (167 atoms): 189 to 239 s each on one H100.", "single points in r²SCAN, HSE06, DD-PBE0, HISS, with the search for lower states, in our DFT code, 5 runs (167 atoms): 40 to 63 s each on one H100."]}